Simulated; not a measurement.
{"formula": "YNiGa3", "space_group": "I-4m2", "property": "plasma frequency and Fermi velocity", "method": {"name": "r²SCAN", "program": "The DFT code and BoltzTraP2 26.3.1", "known_error": "In our tests on 28 metals, its plasma frequencies missed the measured ones by 13% in the median and were mostly too high, most of all in the magnets Fe and FeSn, at 1.7 and 2.6 times the measured."}, "notes": ["BoltzTraP2 interpolated the bands from 210 irreducible k-points. The sums over the Fermi surface are at 300 K, without spin–orbit coupling. The plasma frequency is Drude's, unscreened. All electrons are taken to have one mean free path λ, which isn't calculated. Correlations that make electrons heavier are left out."], "caution": "The crystal's structure or ground state is in some doubt; see the notes after the results.", "structure": {"cell": {"a": 4.02, "c": 10.553}, "sites": [["Y", "2a", 0, 0, 0], ["Ni", "2c", 0, 0.5, 0.25], ["Ga", "2d", 0, 0.5, 0.75], ["Ga", "4e", 0, 0, 0.3839]], "relaxed_in": "r²SCAN", "starting_structure": "a guess, made by putting other elements into a known structure and scaling its cell"}, "values": {"plasma_frequency_eV": 4.89, "rms_fermi_velocity_1e5_m_per_s": 5.91, "resistivity_times_mean_free_path_1e-16_ohm_m2": 12.7, "lowest_plasma_frequency_eV": 4.71, "highest_plasma_frequency_eV": 5.24, "resistivity_times_mean_free_path_along_best_axis_1e-16_ohm_m2": 10.7, "resistivity_times_mean_free_path_along_worst_axis_1e-16_ohm_m2": 14.0}, "ground_state": {"method": "r²SCAN", "program": "dft", "energy_above_hull_meV_per_atom": 68, "magnetic_order": "none"}, "notes_on_the_results": {"notes": ["The plasma frequency is 4.71 eV in the ab plane and 5.24 along c, with a root mean square of 4.89. On their own k-mesh, these sums have 0.45 states per eV and atom at the Fermi level.", "The resistivity times λ is 14.0 × 10⁻¹⁶ Ω m² in the ab plane and 10.7 along c, with a harmonic mean of 12.7.", "The remaining notes are on the crystal's structure and ground state.", "Another structure of this formula, one built by analogy with a form of YNiAl₃, in space group Pnma, lies 53 meV per atom below the crystal."]}, "run_times": {"this_property": ["r²SCAN single point with band energies, 3 runs (5 atoms, 512 k-points): from 20 s (bands at 89 k-points) to 55 s (bands at 320 k-points) on 4 vCPUs (Intel Xeon), summing to 1.8 min.", "BoltzTraP2, band interpolation and Boltzmann transport, 2 runs (5 atoms, 4 bands): 6 s (89 irreducible k-points) and 6 s (210 irreducible k-points) on 4 vCPUs (AMD EPYC).", "Together these used 7.9 vCPU-minutes."]}}